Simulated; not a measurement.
{"series": "Pairs of Na on a site of Ca with a defect between the sites in fluorite-type CaF2, at the charge 0", "what_changes": "the partner", "about": "These values are gathered from the members' own records, and the series may have further members that aren't given here. A pair of members is compared in the methods that have both. The methods disagree on it if two put it in opposite orders, each by more than any stated margin, and it's otherwise too close to tell if one is within that margin. Signs are counted likewise. A percentage is null where the mean size is within the margin. Agreement between methods doesn't show that they're right.", "quantities": [{"quantity": "the relaxation volume, in Å³", "methods_and_checks": ["Plane-wave PAW DFT, from supercells' stresses, with each method on its own lattice. Against measurements, and as a share of their mean size, HSE06 missed the volumes of 12 dopants in Si, Ge, GaAs and diamond by 20% on average, the pressure shifts of 16 levels in Si, Ge, GaAs and InP by 19%, and the traceless dipoles of 6 defects in Si and diamond by 26%, with every clear sign right. Most of those levels' shifts are largely the band's own. No other host was checked, and so no oxide or nitride."], "members": [{"member": "an interstitial F", "HSE06": 13.4, "DD-r²SCAN": 12.4, "r²SCAN": 12.2}, {"member": "an interstitial H", "HSE06": 5.0, "DD-r²SCAN": 3.6, "r²SCAN": 3.9}], "agreement": {"margin": 0.7, "all methods": {"on_each_member's_sign": {"agree": 2, "disagree": 0}, "on_each_pair's_order": {"agree": 1, "disagree": 0}}, "DD-r²SCAN against HSE06": {"on_each_member's_sign": {"agree": 2, "disagree": 0}, "on_each_pair's_order": {"agree": 1, "disagree": 0}, "mean_difference": -1.2, "mean_absolute_difference_as_percent_of_the_mean_size": 13.0, "mean_absolute_difference_in_changes_between_members_as_percent_of_their_mean_size": 4.8}, "r²SCAN against HSE06": {"on_each_member's_sign": {"agree": 2, "disagree": 0}, "on_each_pair's_order": {"agree": 1, "disagree": 0}, "mean_difference": -1.15, "mean_absolute_difference_as_percent_of_the_mean_size": 12.5, "mean_absolute_difference_in_changes_between_members_as_percent_of_their_mean_size": 1.2}}}]}